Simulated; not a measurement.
{"property": "how strain changes a point defect's energies", "host": "zinc-blende BAs", "formula": "BAs", "defect": "Ti on a site of B", "symbol": "Ti_B", "method": "Plane-wave PAW DFT, in a supercell of 256 sites with one k-point away from Γ, Gaussian smearing of 0.01 eV and no symmetry, at 0 K and without vibrations, dispersion or spin–orbit coupling. Each charge starts from its own lowest site, structure and spin, which a search of many sites, rebonded shapes and random moves had found in r²SCAN and HSE06, without strain. Other low shapes or spins were tried again here, and any that came lower was taken. HSE06 relaxed the atoms to 0.005 eV/Å without strain, and to 0.01 at each strain of the series. DD-r²SCAN and r²SCAN each moved the atoms again, without strain. Each method has its own lattice and elastic constants, and its cutoff's middle is 390 eV in HSE06, 450 eV in DD-r²SCAN and 450 eV in r²SCAN. DD-r²SCAN is a dielectric-dependent global hybrid on r²SCAN, whose 10.7% of exact exchange is the inverse of r²SCAN's optical permittivity. G₀W₀ gives only the slope of the host's gap, on r²SCAN's orbitals and lattice and among 6×6×6 k-points. Each relaxed cell was searched for lower electronic states, with an open shell's net spin held. A strained one starts from the unstrained structure and magnetic order, so another form may come lower under strain. Dipoles come from the stress less the perfect supercell's, averaged over the defect's own symmetry. Charged formation energies have Kumagai and Oba's correction, with r²SCAN's static permittivity and its slope in the strain. Their dipoles take the band edge's own slope, in place of the program's estimated offset.", "known_error": "Against measurements, and as a share of their mean size, HSE06 missed the volumes of 12 dopants in Si, Ge, GaAs and diamond by 20% on average, the pressure shifts of 16 levels in Si, Ge, GaAs and InP by 19%, and the traceless dipoles of 6 defects in Si and diamond by 26%, with every clear sign right. Most of those levels' shifts are largely the band's own. No other host was checked, and so no oxide or nitride.", "definitions": "Strain and stress are positive in tension. The conventional cell's a lies along x and its b in the plane of x and y, and tensors are listed as xx, yy, zz, yz, xz and xy. The elastic dipole is minus the formation energy's slope in the strain, with the atoms' chemical potentials fixed. The relaxation volume is that energy's slope in the pressure, where 1 Å³ is 6.24 meV/GPa. It's the crystal's change of volume at a fixed number of sites. An atom's listed neighbours are only its nearest, and may leave out bonds that are over about a tenth longer. A charged defect's values depend on where its electrons go, and have the Fermi level tied to the valence band's top unless they name the conduction band. Where a strain splits either edge, dipoles and slopes take its mean, while the series takes the highest valence state and the lowest conduction one. Under biaxial strain the crystal is a film on the named plane with a free face, and under uniaxial stress a bar along the named direction with free sides, both by linear elasticity. Slopes are for the printed orientation under each equivalent plane or direction. The series takes at each sign the one that lowers the energy most, as if the defect could turn. Each charge is oriented and turned by itself, so the difference of two charges' printed slopes needn't be a level's.", "notes": [], "host_crystal": {"space_group": "F-43m", "a_b_c_Å": {"HSE06": [4.771, 4.771, 4.771], "DD-r²SCAN": [4.773, 4.773, 4.773], "r²SCAN": [4.785, 4.785, 4.785]}, "volume_per_atom_Å3": {"HSE06": 13.58, "DD-r²SCAN": 13.6, "r²SCAN": 13.69}, "bulk_modulus_GPa": {"HSE06": 146, "DD-r²SCAN": 145, "r²SCAN": 140}, "elastic_constants_in_HSE06_GPa": {"C11": 296, "C12": 71, "C44": 160}, "band_gap_eV": {"HSE06": 1.82, "DD-r²SCAN": 1.87, "r²SCAN": 1.38}, "gap_under_pressure_meV_per_GPa": {"HSE06": -6.7, "DD-r²SCAN": -6.5, "r²SCAN": -7.0, "G₀W₀": -5.5}, "dipole_to_add_per_unit_charge_for_the_conduction_band_in_HSE06_eV": [-1.0, -1.0, -1.0, 0.0, 0.0, 0.0]}, "states": [{"charge": 1, "net_spin_μB": 0, "structure_in_HSE06": {"point_group_within_0.04_Å": "3m", "in_words": "One Ti has 3 As at 2.32 Å, 3 B at 2.70 Å and 1 As at 2.78 Å, and lies 0.91 Å from a site of B, which in the perfect crystal has 4 neighbours at a mean 2.07 Å. The host's other largest moves are As by 0.37 Å, As by 0.37 Å and As by 0.36 Å.", "nearest_atoms_Å": ["Ti 0.00 0.00 0.00", "As 0.81 0.81 2.03", "As 0.80 -2.03 -0.80", "As -2.03 0.80 -0.80", "B 1.87 1.87 0.56", "B 1.87 -0.56 -1.87", "B -0.56 1.87 -1.87", "As -1.60 -1.60 1.60"]}, "Bader_charges_and_volumes_in_HSE06": "Ti +1.43 e and 10.4 Å³; the perfect host's As -0.20 e and 18.5 Å³; the perfect host's B +0.20 e and 8.7 Å³", "elastic_dipole_eV": {"HSE06": [12.9, 12.9, 12.9, 7.2, 7.2, -7.2], "DD-r²SCAN": [13.2, 13.2, 13.2, 7.3, 7.3, -7.3], "r²SCAN": [13.0, 13.0, 13.0, 7.1, 7.1, -7.1]}, "relaxation_volume_Å3": {"HSE06": 14.2, "DD-r²SCAN": 14.6, "r²SCAN": 14.8}, "relaxation_volume_with_the_Fermi_level_at_the_conduction_band_Å3": {"HSE06": 13.1, "DD-r²SCAN": 13.6, "r²SCAN": 13.7}, "slopes_of_the_formation_energy": {"meV_per_%_of_biaxial_strain": {"(0 0 1), (0 1 0), (1 0 0)": {"HSE06": -196, "DD-r²SCAN": -204, "r²SCAN": -200}}, "meV_per_%_of_strain_under_uniaxial_stress": {"[1 1 0], [1 0 -1], [0 1 -1]": {"HSE06": -22, "DD-r²SCAN": -26, "r²SCAN": -26}, "[1 -1 0], [0 1 1], [1 0 1]": {"HSE06": -170, "DD-r²SCAN": -174, "r²SCAN": -170}}}}, {"charge": 0, "net_spin_μB": 1, "structure_in_HSE06": {"point_group_within_0.04_Å": "-42m", "in_words": "One Ti has 4 As at 2.37 Å, and lies on a site of B, which in the perfect crystal has 4 neighbours at a mean 2.07 Å. The host's other largest moves are As by 0.31 Å, As by 0.31 Å, As by 0.31 Å and As by 0.31 Å. The largest moments, in μB, are 0.83 on Ti.", "nearest_atoms_Å": ["Ti 0.00 0.00 0.00", "As 1.36 -1.38 -1.36", "As -1.36 1.38 -1.36", "As -1.36 -1.38 1.36", "As 1.36 1.38 1.36"]}, "Bader_charges_and_volumes_in_HSE06": "Ti +1.38 e and 11.3 Å³", "elastic_dipole_eV": {"HSE06": [17.7, 21.5, 17.7, 0.0, 0.0, 0.0], "DD-r²SCAN": [17.6, 21.6, 17.6, 0.0, 0.0, 0.0], "r²SCAN": [17.0, 21.0, 17.0, 0.0, 0.0, 0.0]}, "relaxation_volume_Å3": {"HSE06": 20.9, "DD-r²SCAN": 20.9, "r²SCAN": 20.9}, "slopes_of_the_formation_energy": {"meV_per_%_of_biaxial_strain": {"(0 0 1), (1 0 0)": {"HSE06": -307, "DD-r²SCAN": -311, "r²SCAN": -302}, "(0 1 0)": {"HSE06": -251, "DD-r²SCAN": -253, "r²SCAN": -243}}, "meV_per_%_of_strain_under_uniaxial_stress": {"[1 1 0], [1 -1 0], [0 1 1], [0 1 -1]": {"HSE06": -151, "DD-r²SCAN": -153, "r²SCAN": -148}, "[1 0 -1], [1 0 1]": {"HSE06": -123, "DD-r²SCAN": -124, "r²SCAN": -119}}}}, {"charge": -1, "net_spin_μB": 2, "structure_in_HSE06": {"point_group_within_0.04_Å": "-43m", "in_words": "One Ti has 4 As at 2.37 Å, and lies on a site of B, which in the perfect crystal has 4 neighbours at a mean 2.07 Å. The host's other largest moves are As by 0.30 Å, As by 0.30 Å, As by 0.30 Å and As by 0.30 Å. The largest moments, in μB, are 1.41 on Ti.", "nearest_atoms_Å": ["Ti 0.00 0.00 0.00", "As 1.37 -1.37 -1.37", "As -1.37 1.37 -1.37", "As -1.37 -1.37 1.37", "As 1.37 1.37 1.37"]}, "Bader_charges_and_volumes_in_HSE06": "Ti +1.21 e and 11.8 Å³", "elastic_dipole_eV": {"HSE06": [18.8, 18.8, 18.8, 0.0, 0.0, 0.0], "DD-r²SCAN": [18.8, 18.8, 18.8, 0.0, 0.0, 0.0], "r²SCAN": [18.0, 18.0, 18.0, 0.0, 0.0, 0.0]}, "relaxation_volume_Å3": {"HSE06": 20.7, "DD-r²SCAN": 20.8, "r²SCAN": 20.5}, "relaxation_volume_with_the_Fermi_level_at_the_conduction_band_Å3": {"HSE06": 21.8, "DD-r²SCAN": 21.8, "r²SCAN": 21.7}, "slopes_of_the_formation_energy": {"meV_per_%_of_biaxial_strain": {"(0 0 1), (0 1 0), (1 0 0)": {"HSE06": -287, "DD-r²SCAN": -290, "r²SCAN": -278}}, "meV_per_%_of_strain_under_uniaxial_stress": {"[1 1 0], [1 -1 0], [1 0 -1], [0 1 1], [0 1 -1], [1 0 1]": {"HSE06": -141, "DD-r²SCAN": -142, "r²SCAN": -137}}}}], "levels": [{"transition": "(+1/0)", "above_the_valence_band_eV": {"HSE06": 0.53, "DD-r²SCAN": 0.55, "r²SCAN": 0.43}, "growth_of_its_distance_from_the_valence_band_meV_per_GPa": {"HSE06": 42, "DD-r²SCAN": 39, "r²SCAN": 38}, "growth_of_its_distance_from_the_conduction_band_meV_per_GPa": {"HSE06": -48, "DD-r²SCAN": -46, "r²SCAN": -45}}, {"transition": "(0/-1)", "above_the_valence_band_eV": {"HSE06": 1.35, "DD-r²SCAN": 1.3, "r²SCAN": 1.04}, "growth_of_its_distance_from_the_valence_band_meV_per_GPa": {"HSE06": -1, "DD-r²SCAN": -1, "r²SCAN": -2}, "growth_of_its_distance_from_the_conduction_band_meV_per_GPa": {"HSE06": -6, "DD-r²SCAN": -6, "r²SCAN": -5}}], "agreement_of_the_methods": "Each of the defect's volumes and slopes has 3 methods. Of the 17 that aren't close to zero, they agree on every sign, and their range is a median 4% of the largest size. They agree on the order of the charges' volumes.", "series_in_HSE06": {"hydrostatic_pressure": {"volume_change_%": [-1.5, 0.0, 1.5], "pressure_GPa": [2.26, 0.0, -2.11], "band_gap_eV": [1.804, 1.819, 1.834], "charge_+1": {"change_in_formation_energy_meV": [194, 0, -192], "the_same_at_the_conduction_band_meV": [178, 0, -177], "mean_distance_from_Ti_to_its_3_nearest_As_Å": [2.316, 2.324, 2.332]}, "charge_0": {"change_in_formation_energy_meV": [288, 0, -281], "mean_distance_from_Ti_to_its_4_nearest_As_Å": [2.364, 2.373, 2.383]}, "charge_-1": {"change_in_formation_energy_meV": [286, 0, -280], "mean_distance_from_Ti_to_its_4_nearest_As_Å": [2.359, 2.368, 2.378]}, "(+1/0)_above_the_valence_band_eV": [0.621, 0.527, 0.438], "(0/-1)_above_the_valence_band_eV": [1.347, 1.35, 1.351]}, "biaxial_strain_on_(0 0 1)_unless_another_is_named": {"strain_%": [-2.0, -1.0, 0.0, 1.0, 2.0], "stress_GPa": [-7.17, -3.45, 0.0, 3.2, 6.18], "volume_change_per_unit_strain": 1.52, "band_gap_eV": [1.547, 1.685, 1.819, 1.603, 1.396], "rise_of_the_valence_top_beyond_its_mean_slope_meV": [111, 53, 0, 99, 195], "what_spin–orbit_coupling_would_add_to_that_rise_meV": [-2, -1, 0, -33, -47], "charge_+1": {"change_in_formation_energy_meV": [472, 242, 0, -103, -222], "the_same_at_the_conduction_band_meV": [200, 107, 0, -319, -646], "mean_distance_from_Ti_to_its_3_nearest_As_Å": [2.308, 2.317, 2.324, 2.331, 2.34]}, "charge_0": {"plane": ["(0 1 0)", "(0 1 0)", null, "(0 0 1)", "(0 0 1)"], "change_in_formation_energy_meV": [465, 243, 0, -319, -649], "mean_distance_from_Ti_to_its_4_nearest_As_Å": [2.353, 2.363, 2.373, 2.383, 2.393]}, "charge_-1": {"change_in_formation_energy_meV": [441, 229, 0, -390, -784], "mean_distance_from_Ti_to_its_4_nearest_As_Å": [2.349, 2.359, 2.368, 2.378, 2.389]}, "(+1/0)_above_the_valence_band_eV": [0.52, 0.528, 0.527, 0.311, 0.101], "(0/-1)_above_the_valence_band_eV": [1.325, 1.336, 1.35, 1.278, 1.214]}, "uniaxial_stress_along_[1 1 0]_unless_another_is_named": {"strain_%": [-1.0, 0.0, 1.0], "stress_GPa": [-3.36, 0.0, 3.17], "volume_change_per_unit_strain": 0.75, "band_gap_eV": [1.709, 1.819, 1.705], "rise_of_the_valence_top_beyond_its_mean_slope_meV": [70, 0, 48], "what_spin–orbit_coupling_would_add_to_that_rise_meV": [-26, 0, -14], "charge_+1": {"direction": ["[1 1 0]", null, "[1 -1 0]"], "change_in_formation_energy_meV": [87, 0, -124], "the_same_at_the_conduction_band_meV": [-23, 0, -239], "mean_distance_from_Ti_to_its_3_nearest_As_Å": [2.323, 2.324, 2.33]}, "charge_0": {"direction": ["[1 0 -1]", null, "[1 1 0]"], "change_in_formation_energy_meV": [113, 0, -158], "mean_distance_from_Ti_to_its_4_nearest_As_Å": [2.369, 2.373, 2.378]}, "charge_-1": {"change_in_formation_energy_meV": [65, 0, -193], "mean_distance_from_Ti_to_its_4_nearest_As_Å": [2.364, 2.368, 2.373]}, "(+1/0)_above_the_valence_band_eV": [0.553, 0.527, 0.493], "(0/-1)_above_the_valence_band_eV": [1.303, 1.35, 1.315]}}, "run_times": ["r²SCAN relaxation and search for lower states of the perfect supercell, in the DFT code (256 atoms): 276 s on 16 vCPUs (AMD EPYC).", "r²SCAN relaxation, in the DFT code, 2 runs (256 atoms): 237 to 247 s each on 8 vCPUs (Intel Xeon).", "HSE06 relaxation and search for lower states of the perfect supercell, in the DFT code (256 atoms): 41 s on one H200.", "HSE06 relaxation and search for lower states, in the DFT code, 3 runs (256 atoms): 53 to 149 s each on one H100.", "HSE06 relaxations and searches for lower states under strain of the perfect supercell, in the DFT code, 4 runs (256 atoms): 72 to 138 s each on one H200.", "HSE06 relaxations and searches for lower states under strain, in the DFT code, 3 runs (256 atoms): 355 to 824 s each on one H100.", "r²SCAN relaxation, in the DFT code, 4 runs (256 atoms): 204 to 314 s each on 16 vCPUs (AMD EPYC, AMD EPYC 9755, Intel Xeon).", "HSE06 relaxations and searches for lower states under strain of the perfect supercell, in the DFT code, 2 runs (256 atoms): 84 to 144 s each on one H100.", "HSE06 relaxation, in the DFT code, 2 runs (256 atoms): 24 to 26 s each on one H100.", "DD-r²SCAN relaxation and search for lower states of the perfect supercell, in the DFT code (256 atoms): 54 s on one H200.", "DD-r²SCAN relaxation and search for lower states, in the DFT code, 3 runs (256 atoms): 74 to 149 s each on one H100.", "r²SCAN relaxation and search for lower states, in the DFT code, 3 runs (256 atoms): 655 to 3,125 s each on 16 vCPUs (Intel Xeon)."]}